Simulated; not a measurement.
{"series": "Single impacts of Ar on fluorinated monoclinic HfO₂(-111), with 18.3 F per nm², after adding 6.1 HF per nm², along the normal, aimed at point 1 of an evenly scattered sequence", "what_changes": "the impact's energy", "about": "These values are gathered from the members' own records, and the series may have further members that aren't given here. A pair of members is compared in the methods that have both. The methods disagree on it if two put it in opposite orders, each by more than any stated margin, and it's otherwise too close to tell if one is within that margin. Signs are counted likewise. A percentage is null where the mean size is within the margin. Agreement between methods doesn't show that they're right.", "quantities": [{"quantity": "the share of its energy that the projectile takes away, in %", "methods_and_checks": ["Each value is from one trajectory of a neutral atom into a slab at rest, by Born–Oppenheimer dynamics in VASP in the functional that is named. It hasn't been checked against measurements. The periodic cells are small, which can change what leaves and the damage. Such cells were tested against much larger ones with Ar, on a learned potential. Where either cell lost an atom off its top, both lost as many in about 70%. The counts of broken bonds differed by 28% of their mean. Bonds are judged by distance."], "members": [{"member": "25 eV", "note": "In r²SCAN: The Ar is reflected, and keeps 1.76 eV (7.0% of its energy). Nothing else leaves within 375 fs. No bond is left broken or new. Its own record lists a doubt.", "r²SCAN": 7.0}, {"member": "50 eV", "note": "In r²SCAN: The Ar hasn't left by the end, when it's 0.5 Å above the host's top, with 5.5 eV of kinetic energy. Nothing leaves within 273 fs. An atom was still fast at the end, so the slab wasn't relaxed. Its own record lists a doubt.", "RPBE": 5.3}]}, {"quantity": "the projectile's greatest depth beneath the host's highest atom, in Å", "methods_and_checks": ["Each value is from one trajectory of a neutral atom into a slab at rest, by Born–Oppenheimer dynamics in VASP in the functional that is named. It hasn't been checked against measurements."], "members": [{"member": "25 eV", "note": "Its own record lists a doubt.", "r²SCAN": 2.63}, {"member": "50 eV", "note": "Its own record lists a doubt.", "r²SCAN": 3.55, "PBEsol": 3.85, "RPBE": 4.14}]}, {"quantity": "the greatest kinetic energy of any of the slab's atoms, in eV", "methods_and_checks": ["Each value is from one trajectory of a neutral atom into a slab at rest, by Born–Oppenheimer dynamics in VASP in the functional that is named. It hasn't been checked against measurements."], "members": [{"member": "25 eV", "note": "Its own record lists a doubt.", "r²SCAN": 12.07}, {"member": "50 eV", "note": "Its own record lists a doubt.", "r²SCAN": 22.93, "PBEsol": 22.52, "RPBE": 23.62}]}, {"quantity": "the potential energy at the step with the greatest force on the projectile, in eV", "methods_and_checks": ["Single points in VASP on structures from one r²SCAN trajectory for each member, counted from the slab at rest and the projectile far away. All the methods share those structures, and what an impact leaves is partly chance, so their agreement doesn't make a jump between members a trend. No such energy has been checked against a measurement."], "members": [{"member": "25 eV", "note": "Its own record lists a doubt.", "r²SCAN": 7.99, "r²SCAN+rVV10": 7.78, "PBEsol": 7.45, "RPBE": 8.67}, {"member": "50 eV", "note": "Its own record lists a doubt.", "r²SCAN": 16.33, "r²SCAN+rVV10": 16.06, "PBEsol": 15.41, "RPBE": 17.39}], "agreement": {"margin": 0.2, "all methods": {"on_each_member's_sign": {"agree": 2, "disagree": 0}, "on_each_pair's_order": {"agree": 1, "disagree": 0}}, "r²SCAN+rVV10 against r²SCAN": {"on_each_member's_sign": {"agree": 2, "disagree": 0}, "on_each_pair's_order": {"agree": 1, "disagree": 0}, "mean_difference": -0.24, "mean_absolute_difference_as_percent_of_the_mean_size": 2.0, "mean_absolute_difference_in_changes_between_members_as_percent_of_their_mean_size": 0.7}, "PBEsol against r²SCAN": {"on_each_member's_sign": {"agree": 2, "disagree": 0}, "on_each_pair's_order": {"agree": 1, "disagree": 0}, "mean_difference": -0.73, "mean_absolute_difference_as_percent_of_the_mean_size": 6.0, "mean_absolute_difference_in_changes_between_members_as_percent_of_their_mean_size": 4.6}, "RPBE against r²SCAN": {"on_each_member's_sign": {"agree": 2, "disagree": 0}, "on_each_pair's_order": {"agree": 1, "disagree": 0}, "mean_difference": 0.87, "mean_absolute_difference_as_percent_of_the_mean_size": 7.2, "mean_absolute_difference_in_changes_between_members_as_percent_of_their_mean_size": 4.6}}}]}